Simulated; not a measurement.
{"formula": "FrTbTe2", "space_group": "R-3m", "property": "effective masses", "method": {"name": "r²SCAN+rVV10 without spin–orbit coupling or phonons, as the bare bands' conductivity masses, averaged over each edge's carriers at 300 K", "program": "Our DFT code and BoltzTraP2 26.3.1", "known_error": "We have no test with 4f electrons in the core, and in our tests against HSE06 with spin–orbit coupling, r²SCAN's mean masses were 8% off for the electrons of 12 semiconductors and 13% off for the holes of nine, which were mostly too light."}, "notes": ["A carrier's mass is the harmonic mean over directions.", "The distance to the next band is the least at one k-point, among the states within 0.1 eV of the edge.", "Spin–orbit coupling on its heavy atoms can change the masses markedly.", "Real 4f levels, which are left out, can lie within the gap, and then take the place of a band edge.", "Spin–orbit coupling splits a degenerate valence top, and can make the holes' density-of-states mass lighter.", "Coordinates of k are in the reciprocal axes of the conventional cell.", "The remaining notes are on the crystal's structure and ground state.", "Nearly all the compounds of Fr from which the hull is built are copies of like elements' compounds, so a missing competing phase is likelier than usual.", "Tb is calculated as trivalent, with its 4f electrons held in the core, so their moment and levels are left out. Its PAW file is pslibrary's, regenerated with an added f projector that was set by agreement with VASP.", "The gap in r²SCAN+rVV10 is typically 20 to 30% too narrow, by our tests.", "With spin–orbit coupling a gap in r²SCAN+rVV10 is usually too narrow, so it needn't be nearer the real one than the gap without.", "The ground state's values with spin–orbit coupling are our DFT code's without it, plus the changes that VASP finds in r²SCAN, since our DFT code can't add it with our PAW files that hold 4f electrons in the core."], "caution": "The crystal's structure or ground state is in some doubt; see the notes after the results.", "values": {"electron_mass_mₑ": 0.44, "electron_masses_by_direction_mₑ": {"in the ab plane": 0.4, "along c": 0.56}, "electron_density_of_states_mass_mₑ": 1.2, "effective_density_of_conduction_states_at_300_K_per_cm3": 3.1e+19, "conduction_bottom_at": "zone-boundary point k = (0, 0.5, 1)", "distance_to_the_next_conduction_band_eV": 1.78, "hole_mass_mₑ": 0.55, "hole_masses_by_direction_mₑ": {"in the ab plane": 0.39, "along c": 3.5}, "hole_density_of_states_mass_mₑ": 1.2, "effective_density_of_valence_states_at_300_K_per_cm3": 3.2e+19, "valence_top_at": "Γ", "distance_to_the_next_valence_band_eV": 0.0}, "structure": {"cell": {"a": 4.513, "c": 27.098}, "sites": [["Fr", "3a", 0, 0, 0], ["Tb", "3b", 0, 0, 0.5], ["Te", "6c", 0, 0, 0.2293]], "relaxed_in": "r²SCAN+rVV10", "starting_structure": "a guess, made by putting other elements into another crystal's structure, with its cell estimated from like compounds, by learned potentials and a fit to DFT's volumes"}, "ground_state": {"method": "r²SCAN+rVV10", "program": "our DFT code", "energy_above_hull_meV_per_atom": 0, "magnetic_order_without_4f_moments": "none"}, "notes_on_the_results": {"notes": ["Two bands meet at the valence top, to within 5 meV.", "The remaining notes are on the crystal's structure and ground state.", "The ground state's band edges weren't searched for again with spin–orbit coupling, so its gap with that may be too wide."]}, "run_times": {"this_property": ["Our DFT code, r²SCAN+rVV10 single point with band energies, 3 runs (4 atoms, 50 k-points): from 23 s (bands at 48 k-points) to 47 s (bands at 251 k-points) on 4 vCPUs (Intel Xeon), summing to 1.7 min.", "Our DFT code, r²SCAN+rVV10 single point with band energies, 3 runs (4 atoms, 50 k-points): from 6 s (bands at 252 k-points) to 15 s (bands at 320 k-points) on 16 vCPUs, summing to 33 s.", "BoltzTraP2, band interpolation and Boltzmann transport (4 atoms, 4 bands, 724 irreducible k-points): 34 s on 4 vCPUs (AMD EPYC).", "Together these used 18 vCPU-minutes."]}}